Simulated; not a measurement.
{"material": "Pna2₁ CdP₂(010) on I-42m Zr₃GeO₈(001)", "family": "junctions of semiconductors and insulators", "design": {"substrate": "Zr3GeO8", "film": "CdP2", "fit": 1}, "method": "One abrupt interface between two stoichiometric slabs in vacuum, at 0 K, with the film strained to the substrate. Indices are on the axes of each space group's standard setting. Each crystal was relaxed beforehand in r²SCAN+rVV10 in VASP. The learned potential PET-MAD ranked its faces and endings, and with D3 chose the arrangement, and but for magnetic metals and some other magnets set the film's thinning and inner displacements and each slab's far face, which DFT holds as they are. r²SCAN+rVV10 in our DFT code (PAW, 480 eV, dipole correction) relaxed up to 6 Å on each side of the interface, and the same atoms of each slab alone, for up to three pairs of endings. The values are those of the pair with the highest work of separation less the cost of its two cuts, which is the potential's less what the bare slabs gain in DFT. Band edges are those of the unstrained bulk crystals in HSE06, plus any spin–orbit shift from r²SCAN in VASP, lined up by the atoms' potentials in each slab's middle, and followed to the interface along any field there.", "check_against_measurements": {"summary": "The valence offsets were compared with published measurements on 103 pairs, whatever face was measured, and the conduction offsets on 40, many of them derived from measured gaps. They were 0.91 and 0.93 eV off (root mean square). Half of the valence offsets were within 0.38 eV, but 19 missed by over 1 eV, and the worst by 3.9 eV. Sorted afterwards, those with a face that is said to be made neutral by a partly filled plane, or with a warning of a field, did no better than predicting no change, and those with a gap of over 6 eV were about 1.2 eV off. The work and the dipole are unchecked. About a fifth of the library was added after this comparison: most of its magnets, ordered alloys and semimetals, every crystal of over 24 atoms, and those with Pr, Nd or a noble gas.", "properties": {"valence offset": {"bar": "missed, with a mean error in a change of 0.92 eV, against a bar of 0.35 and 1.76 for predicting no change", "least_change_taken_as_resolved": "0.95 eV"}, "conduction offset": {"bar": "missed, with a mean error in a change of 0.70 eV, against a bar of 0.35 and 1.42 for predicting no change", "least_change_taken_as_resolved": "0.95 eV"}}}, "known_limit": "Our DFT code often warns that a k-mesh, which is shifted off Γ, lacks the crystal's symmetry. For 107 bulk crystals with that warning, the HSE06 gaps were within 0.1 eV of VASP's. Its effect on the slabs is untested.", "warnings": ["Nothing tests how far the two crystals would react in time, or whether this interface could be grown. Other faces, endings or oxygen contents can give very different values."], "caution": "Some of these results are doubtful; see the notes after them.", "substrate": {"formula": "Zr3GeO8", "space_group": "I-42m", "lattice_lengths_A": [5.009, 5.009, 10.454], "face": "(001)", "cells_in_the_ending": 1, "outer_planes_before_relaxing": "O₂, ZrGe at 0.9 Å, O₂ at 1.9 Å, O₂ at 2.6 Å", "on_the_relaxed_bare_face": "each element's outermost atom lies at a depth of 0.0 Å for O, 0.7 Å for Ge and 0.9 Å for Zr", "hse06_gap_eV": 5.72, "r2scan_rvv10_gap_without_spin_orbit_coupling_eV": 4.58, "spin_orbit_coupling_included": true, "bare_ionisation_energy_eV": 8.66, "bare_electron_affinity_eV": 2.94}, "film": {"formula": "CdP2", "space_group": "Pna2_1", "lattice_lengths_A": [9.919, 5.402, 5.17], "face": "(010)", "cells_in_the_ending": 1, "outer_planes_before_relaxing": "Cd, P at 0.9 Å, P at 1.8 Å, CdP at 2.6 Å (the cut goes through a plane of P₂, and leaves it partly filled, with P)", "on_the_relaxed_bare_face": "each element's outermost atom lies at a depth of 0.0 Å for Cd and 0.4 Å for P", "note": "The lattice lengths are the unstrained crystal's, and the bare levels the strained film's.", "hse06_gap_eV": 2.12, "r2scan_rvv10_gap_without_spin_orbit_coupling_eV": 1.6, "spin_orbit_coupling_included": true, "bare_ionisation_energy_eV": 4.45, "bare_electron_affinity_eV": 2.33}, "fit": "1 cell of CdP₂(010) on 2 of Zr₃GeO₈(001), with [001] along [100], in 50.2 Å² and 138 atoms; the film is strained by +1.0% and −3.1% in the plane and +1.2% along its normal", "values": {"valence_offset_eV": 4.38, "conduction_offset_eV": 0.79, "work_of_separation_J_per_m2": 0.51, "shortest_distance_across_A": 2.24, "interface_dipole_eV": 0.17, "alignment": "staggered (type II), with the lower conduction edge in Zr₃GeO₈ and the higher valence edge in CdP₂"}, "standard_errors": {"work_of_separation_J_per_m2": 0.01, "valence_offset_eV": 0.09, "conduction_offset_eV": 0.09, "interface_dipole_eV": 0.02, "shortest_distance_across_A": 0.02}, "definitions": {"valence_offset_eV": "The film's valence edge less the substrate's.", "conduction_offset_eV": "The film's conduction edge less the substrate's.", "work_of_separation_J_per_m2": "The energy to part the interface into two relaxed slabs, with the film still strained.", "shortest_distance_across_A": "The shortest distance between an atom of the substrate and one of the film.", "interface_dipole_eV": "How far joining raises the film's levels against the substrate's, from where a common vacuum level puts them.", "standard_errors": "Rough allowances for tied endings, a field in a slab, charge in r²SCAN's bands or a semimetal's gap on the k-mesh. They aren't statistical, and leave out the method's own error."}, "search": ["the learned potential PET-MAD, with D3's dispersion, relaxed 32 placings of 2 pairs of endings, and has a work of separation of 0.78 J/m² for this one", "Zr₃GeO₈ ends, before relaxing and in one cell of its face, in O₂, ZrGe at 0.9 Å, O₂ at 1.9 Å, O₂ at 2.6 Å", "CdP₂ ends, before relaxing and in one cell of its face, in Cd, P at 0.9 Å, P at 1.8 Å, CdP at 2.6 Å (the cut goes through a plane of P₂, and leaves it partly filled, with P)"], "other_endings": ["in the same DFT with Zr₃GeO₈ ending in O₂, Zr₂ at 1.0 Å, O₂ at 1.9 Å, O₂ at 2.6 Å, which ranks 0.02 J/m² behind: valence offset +4.57 eV, conduction offset +0.98 eV, dipole +0.20 eV and work of separation 0.49 J/m², with a bare ionisation energy of 8.82 eV for Zr₃GeO₈ and Cd–O nearest across (its joined cell's furthest atom, of Cd, moved 0.52 Å)", "another pair of endings ties with the first, in this ranking or in the potential's alone, so its values could have come first"], "bonding": "shortest distance across 2.24 Å (Cd–O, the film's atom first); contacts within 1.17 times their covalent radii and 0.7 Å of both atoms' shortest: Cd–O 2.0 per nm² at 2.24 Å", "structure": {"cell_A": [[5.009, 0.0, 0.0], [0.0, 10.018, 0.0], [0.0, 0.0, 56.0]], "symbols": "O O Zr Zr O O O O Zr Ge O O O O Zr Zr O O O O Zr Ge O O O O Zr Zr O O O O Zr Ge O O O O Zr Zr O O O O Zr Ge O O O O Zr Zr O O O O Zr Ge O O O O Zr Zr O O O O Zr Ge O O O O Zr Zr O O O O Zr Ge O O O O Zr Zr O O O O Zr Ge O O Cd P P P Cd P P Cd P P Cd P P Cd P P Cd P P Cd P P Cd P P Cd P P Cd P P Cd P P Cd P P Cd P P P Cd", "substrate_atoms": 96, "positions_from_the_learned_potential_A": [[1.16, 1.18, 7.06], [3.84, 3.85, 7.06], [5.0, 2.51, 8.02], [2.5, 0.01, 8.02], [3.5, 1.51, 8.91], [1.5, 3.51, 8.91], [1.07, 1.08, 9.74], [3.94, 3.93, 9.74], [2.5, 2.51, 10.63], [5.01, 0.0, 10.65], [1.08, 3.93, 11.56], [3.93, 1.08, 11.56], [3.49, 3.49, 12.3], [1.52, 1.52, 12.3], [2.5, 0.0, 13.26], [0.0, 2.5, 13.26], [0.99, 4.02, 14.21], [4.02, 0.99, 14.21], [3.57, 3.57, 14.93], [1.44, 1.44, 14.93], [0.0, 0.0, 15.87], [2.5, 2.5, 15.87], [3.57, 1.44, 16.81], [1.44, 3.57, 16.81], [0.99, 0.99, 17.53], [4.02, 4.02, 17.53], [0.0, 2.5, 18.48], [2.5, 0.0, 18.48], [3.49, 1.52, 19.44], [1.52, 3.49, 19.44], [1.07, 1.07, 20.16], [3.94, 3.94, 20.16], [2.5, 2.5, 21.1], [0.0, 0.0, 21.1], [1.07, 3.95, 22.06], [3.94, 1.06, 22.05], [3.49, 3.47, 22.82], [1.53, 1.53, 22.81], [2.5, 0.0, 23.69], [4.99, 2.48, 23.73], [1.07, 3.95, 24.68], [4.09, 0.88, 24.64], [3.75, 3.43, 25.61], [1.53, 1.3, 25.58], [0.08, 9.9, 26.28], [2.66, 2.32, 26.5], [3.8, 1.2, 27.28], [1.56, 3.52, 27.3], [1.16, 6.19, 7.06], [3.84, 8.86, 7.06], [5.0, 7.52, 8.02], [2.5, 5.02, 8.02], [3.5, 6.52, 8.91], [1.5, 8.52, 8.91], [1.07, 6.09, 9.74], [3.94, 8.94, 9.74], [2.5, 7.51, 10.63], [5.01, 5.01, 10.65], [1.08, 8.94, 11.56], [3.93, 6.09, 11.56], [3.49, 8.5, 12.3], [1.52, 6.53, 12.3], [2.5, 5.01, 13.26], [0.0, 7.51, 13.26], [0.99, 9.03, 14.21], [4.02, 5.99, 14.21], [3.57, 8.58, 14.93], [1.44, 6.44, 14.93], [0.0, 5.01, 15.87], [2.5, 7.51, 15.87], [3.57, 6.44, 16.81], [1.44, 8.58, 16.81], [0.99, 5.99, 17.53], [4.02, 9.03, 17.53], [0.0, 7.51, 18.48], [2.5, 5.01, 18.48], [3.49, 6.53, 19.44], [1.52, 8.5, 19.44], [1.07, 6.08, 20.16], [3.94, 8.95, 20.16], [2.5, 7.51, 21.1], [0.0, 5.01, 21.1], [1.07, 8.96, 22.05], [3.93, 6.07, 22.05], [3.49, 8.47, 22.82], [1.52, 6.53, 22.8], [2.49, 5.0, 23.67], [4.99, 7.49, 23.72], [1.05, 8.95, 24.64], [4.07, 5.88, 24.64], [3.7, 8.45, 25.61], [1.43, 6.37, 25.54], [0.06, 4.94, 26.24], [2.51, 7.45, 26.5], [3.56, 6.16, 27.22], [1.4, 8.61, 27.25], [4.89, 7.11, 48.94], [3.04, 5.56, 48.41], [1.82, 7.13, 47.36], [4.32, 4.58, 46.95], [2.32, 9.31, 46.17], [0.68, 5.98, 45.9], [0.62, 1.14, 45.77], [2.56, 4.37, 45.06], [4.29, 9.77, 44.66], [1.71, 2.14, 44.17], [5.0, 7.45, 43.89], [3.22, 0.88, 43.16], [3.24, 5.84, 42.96], [0.0, 2.47, 42.27], [1.75, 7.14, 42.04], [4.25, 4.73, 41.4], [2.5, 9.4, 41.16], [0.74, 6.04, 40.48], [0.74, 1.04, 40.23], [2.5, 4.4, 39.53], [4.25, 9.75, 39.3], [1.75, 2.14, 38.67], [5.01, 7.48, 38.43], [3.25, 0.83, 37.74], [3.24, 5.84, 37.49], [0.0, 2.47, 36.8], [1.75, 7.14, 36.57], [4.25, 4.73, 35.94], [2.5, 9.4, 35.7], [0.72, 6.07, 35.01], [0.71, 1.0, 34.8], [2.48, 4.45, 34.05], [4.21, 9.76, 33.8], [1.76, 2.12, 33.28], [0.07, 7.54, 32.89], [3.12, 0.74, 32.2], [3.24, 5.9, 32.07], [4.8, 2.59, 31.72], [1.86, 7.28, 31.06], [4.33, 4.76, 30.55], [0.61, 6.28, 29.61], [2.5, 4.82, 28.85]], "relaxed_positions_A": [[1.16, 1.18, 7.06], [3.84, 3.85, 7.06], [5.0, 2.51, 8.02], [2.5, 0.01, 8.02], [3.5, 1.51, 8.91], [1.5, 3.51, 8.91], [1.07, 1.08, 9.74], [3.94, 3.93, 9.74], [2.5, 2.51, 10.63], [5.01, 0.0, 10.65], [1.08, 3.93, 11.56], [3.93, 1.08, 11.56], [3.49, 3.49, 12.3], [1.52, 1.52, 12.3], [2.5, 0.0, 13.26], [0.0, 2.5, 13.26], [0.99, 4.02, 14.21], [4.02, 0.99, 14.21], [3.57, 3.57, 14.93], [1.44, 1.44, 14.93], [0.0, 0.0, 15.87], [2.5, 2.5, 15.87], [3.57, 1.44, 16.81], [1.44, 3.57, 16.81], [0.99, 0.99, 17.53], [4.02, 4.02, 17.53], [0.0, 2.5, 18.48], [2.5, 0.0, 18.48], [3.49, 1.52, 19.44], [1.52, 3.49, 19.44], [1.07, 1.07, 20.16], [3.94, 3.94, 20.16], [2.5, 2.5, 21.1], [0.0, 0.0, 21.1], [1.07, 3.95, 22.03], [3.92, 1.06, 22.01], [3.49, 3.46, 22.81], [1.51, 1.53, 22.79], [2.49, 0.0, 23.69], [5.0, 2.49, 23.76], [1.06, 3.97, 24.67], [4.09, 0.88, 24.59], [3.75, 3.42, 25.59], [1.52, 1.3, 25.5], [0.05, 9.9, 26.28], [2.64, 2.31, 26.47], [3.75, 1.17, 27.24], [1.5, 3.45, 27.24], [1.16, 6.19, 7.06], [3.84, 8.86, 7.06], [5.0, 7.52, 8.02], [2.5, 5.02, 8.02], [3.5, 6.52, 8.91], [1.5, 8.52, 8.91], [1.07, 6.09, 9.74], [3.94, 8.94, 9.74], [2.5, 7.51, 10.63], [5.01, 5.01, 10.65], [1.08, 8.94, 11.56], [3.93, 6.09, 11.56], [3.49, 8.5, 12.3], [1.52, 6.53, 12.3], [2.5, 5.01, 13.26], [0.0, 7.51, 13.26], [0.99, 9.03, 14.21], [4.02, 5.99, 14.21], [3.57, 8.58, 14.93], [1.44, 6.44, 14.93], [0.0, 5.01, 15.87], [2.5, 7.51, 15.87], [3.57, 6.44, 16.81], [1.44, 8.58, 16.81], [0.99, 5.99, 17.53], [4.02, 9.03, 17.53], [0.0, 7.51, 18.48], [2.5, 5.01, 18.48], [3.49, 6.53, 19.44], [1.52, 8.5, 19.44], [1.07, 6.08, 20.16], [3.94, 8.95, 20.16], [2.5, 7.51, 21.1], [0.0, 5.01, 21.1], [1.09, 8.96, 22.01], [3.93, 6.07, 22.02], [3.48, 8.47, 22.81], [1.51, 6.53, 22.78], [2.48, 5.01, 23.7], [4.98, 7.46, 23.74], [1.01, 8.97, 24.59], [4.07, 5.85, 24.61], [3.66, 8.44, 25.57], [1.4, 6.4, 25.5], [0.06, 4.96, 26.33], [2.48, 7.44, 26.5], [3.52, 6.15, 27.15], [1.39, 8.64, 27.2], [4.96, 7.12, 48.71], [3.11, 5.58, 48.18], [1.89, 7.15, 47.14], [4.39, 4.59, 46.72], [2.39, 9.33, 45.95], [0.75, 6.0, 45.67], [0.69, 1.15, 45.54], [2.63, 4.39, 44.84], [4.36, 9.78, 44.43], [1.78, 2.16, 43.94], [5.07, 7.47, 43.66], [3.29, 0.9, 42.94], [3.31, 5.85, 42.73], [0.07, 2.49, 42.04], [1.82, 7.16, 41.81], [4.32, 4.75, 41.18], [2.57, 9.42, 40.94], [0.81, 6.06, 40.25], [0.81, 1.05, 40.0], [2.57, 4.42, 39.31], [4.32, 9.76, 39.07], [1.82, 2.15, 38.44], [5.08, 7.5, 38.2], [3.32, 0.85, 37.51], [3.31, 5.85, 37.27], [0.07, 2.49, 36.58], [1.82, 7.16, 36.34], [4.32, 4.75, 35.71], [2.57, 9.42, 35.47], [0.79, 6.08, 34.77], [0.78, 1.01, 34.56], [2.55, 4.45, 33.88], [4.28, 9.75, 33.57], [1.87, 2.13, 33.06], [0.16, 7.54, 32.63], [3.19, 0.72, 31.95], [3.26, 5.93, 31.84], [4.89, 2.56, 31.57], [1.93, 7.32, 30.73], [4.4, 4.76, 30.39], [0.61, 6.26, 29.31], [2.49, 4.66, 28.85]], "largest_force_eV_per_A": 0.04}, "notes_on_the_results": {"warnings": ["CdP₂'s bare levels, and so the dipole, are those of its partly filled plane, and may be far from a real surface's. So may the line-up, where the crystals hardly bond."]}, "run_times": ["structure search with the learned potential PET-MAD and D3 (138 atoms): 423 s on 16 vCPUs (AMD EPYC).", "r²SCAN+rVV10 potentials and edges of a bulk crystal in our DFT code, 2 runs (12 atoms): 7 to 9 s each on 16 vCPUs (AMD EPYC, Intel Xeon).", "HSE06 band edges of a bulk crystal in our DFT code, 2 runs (12 atoms): 13 s each on 16 vCPUs (AMD EPYC).", "r²SCAN+rVV10 relaxation of a slab in our DFT code, 5 runs (42 to 138 atoms): 46 to 993 s each on 16 vCPUs (AMD EPYC, Intel Xeon).", "r²SCAN+rVV10 single point of a slab in our DFT code, 5 runs (42 to 138 atoms): 22 to 79 s each on 16 vCPUs (AMD EPYC, Intel Xeon)."]}